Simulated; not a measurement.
{"subject": "Diffusion of Ag along the coincidence interface of Cu(111) with O-terminated α-quartz SiO2(0001)", "series": ["Solutes and the host's own atoms diffusing along the coincidence interface of Cu(111) with O-terminated α-quartz SiO2(0001), in which the moving element changes", "Diffusion of Ag along interfaces of Cu (fcc), in which the liner or cap changes"], "method": "Plane-wave PAW r²SCAN, at a cutoff of 540 eV, with no spin–orbit coupling, zero-point energy, tunnelling or entropy. The periodic cell has 138 sites and one defect, 8.8 Å from its images. Its size is fixed, as are the atoms at its second interface, 14.3 Å away through the Cu and 10.8 Å on the other side. The perfect crystal's cell has 108 sites, and meshes that are about as dense. A learned potential proposed the defect's forms and the hops between them, some of several atoms at once, from 4.5 Å into the Cu, where heights are negative, to 1.0 Å beyond the interface. The guest wasn't tried on the sites of the SiO2 or inside that, where it may lie lower. An optimiser of ours then relaxed on r²SCAN's forces the forms that might be lowest, and the forms and saddles of the lowest routes, aiming at 0.03 eV/Å, on 6 k-points and with a Gaussian smearing of 0.25 eV. Those runs had no spin. It passed by those of the host's hops that the potential, corrected by the case's DFT results, put about 0.3 eV or more under their route's top. For some lesser hop it found only a path that stays under the route's top, and no saddle. Hops in which atoms pass from site to site in a ring round the cell were left out. Each relaxed hop was traced from end to end, in steps that move no atom by more than about 1 Å, so a short one may have no points but its ends and its top. No frequencies were calculated. Each energy is a single point on 36 k-points, with a search for lower electronic states, extrapolated from a smearing of 0.15 eV. There the program solves a few k-points and interpolates to the rest, and the search's trials take a coarser mesh. The other methods are such single points on r²SCAN's deciding structures, on 36 k-points, scaled to their own volume of Cu: PBEsol (510 eV, lengths × 0.9964) and RPBE (510 eV, lengths × 1.0269). Lengths, charges and moments are r²SCAN's. A route is a chain of hops that carries Ag on without end, at least partly along the named direction, and its migration barrier is its highest point over that defect's lowest form. A guest and its vacancy or extra atom travel together, within about half the cell's width, so routes on which they part are left out. Each activation energy counts from the lowest state in its own cell, so where the interface binds the mover it can have a higher one than the crystal and still carry more. An activation energy adds the cost of forming that defect from the lowest state of Ag in the same cell, with the host's atoms taken from or given to the perfect crystal.", "known_errors": "In random cases without a gap, a second search, twice as hard and on another potential, changed the easiest direction's value by 0.03 eV on average (2% of the mean value), and by over 0.1 eV in 4 of 32, and the other direction's by 0.02 eV on average (1% of the mean value), and by over 0.1 eV in 3 of 32. In tests, mostly of metals' grain boundaries, a new search in a cell of about twice the area changed the easiest direction's value by 0.15 eV on average (8% of the mean value), and by over 0.1 eV in 7 of 12, and the other direction's by 0.13 eV on average (6% of the mean value), and by over 0.1 eV in 3 of 11. One ordered boundary or interface at 0 K isn't a real one, which is more disordered and has many routes.", "lab_check": "This sort missed its lab check, of activation energies along wires' interfaces. Differences between liners or caps were off by 0.39 eV, or 128% of their measured size. Real liners and caps are often amorphous, and ours are crystals.", "clean_interface": {"method": "r²SCAN", "surface_cells_of_wire_and_partner": [4, 1], "angle_between_their_shortest_lattice_vectors_deg": 0.0, "wire_strain_percent": 0, "partner_principal_strains_percent": [2.8, 2.8], "wire_thickness_A": 14.3, "partner_thickness_A": 10.9, "wire_atoms_in_a_full_layer": 12, "wire_atoms_added_at_the_interface": 3, "wires_outer_layers": [{"atoms": 3, "spacing_from_the_partners_first_layer_A": 0.12}, {"atoms": 12, "spacing_from_the_partners_first_layer_A": 2.1}], "pairs_across_the_interface": {"Cu-O": {"shortest_A": 1.81, "within_2.38_A": {"pairs_per_nm2": 18.1, "mean_A": 1.93}}, "Cu-Si": {"shortest_A": 2.73, "within_2.92_A": {"pairs_per_nm2": 9.0, "mean_A": 2.76}}}, "work_of_separation_J_m2": 4.25, "parted_face": "The faces keep the interface's own arrangement or number of atoms, so they aren't both perfect.", "work_of_adhesion_against_a_perfect_face_J_m2": 3.77, "work_of_parting_one_layer_within_the_wire_J_m2": 3.17, "bonds_that_the_partners_bare_face_formed_A": {"O-O": [1.61, 1.61, 1.61]}, "found_by": "learned potentials' searches over translations and the number of the wire's atoms, with the lowest forms relaxed in r²SCAN. The orientation and termination were chosen, and the interface was kept sharp."}, "in_the_perfect_crystal": [{"defect": "Ag on a site", "searched": {"PET-MAD": {"starts": 5, "forms": 1}, "r²SCAN": {"forms": 1}}, "forms": [{"form": "A", "Ag": {"neighbours_A": {"Cu": [2.59, 2.59, 2.59, 2.59, 2.59, 2.59, 2.59, 2.59, 2.59, 2.59, 2.59, 2.6]}, "next_atom_beyond_those_A": 3.57, "Voronoi_volume_A3": 12.3, "from_the_nearest_Cu_site_A": 0.0, "Bader_charge_e": -0.17}, "over_the_lowest_form_eV": {"r²SCAN": 0.0}}], "lowest_form_over_the_lowest_state_of_Ag_here_eV": {"r²SCAN": 0.0, "PBEsol": 0.0, "RPBE": 0.0}}, {"defect": "Ag in place of Cu, with one Cu vacancy", "searched": {"PET-MAD": {"starts": 20, "forms": 6, "paths": 13}, "r²SCAN": {"forms": 2, "paths": 2, "further_tops_looked_at": 1}}, "forms": [{"form": "A", "Ag": {"neighbours_A": {"Cu": [2.55, 2.55, 2.55, 2.55, 2.59, 2.59, 2.63, 2.64, 2.64, 2.64, 2.69]}, "next_atom_beyond_those_A": 3.43, "Voronoi_volume_A3": 13.5, "from_the_nearest_Cu_site_A": 0.14, "Bader_charge_e": -0.15}, "emptiest_Cu_site_before_it_was_emptied": {"neighbours_A": {"Cu": [2.53, 2.53, 2.53, 2.53, 2.53, 2.53, 2.53, 2.53, 2.53, 2.53, 2.53, 2.53]}, "next_atom_beyond_those_A": 3.58, "Voronoi_volume_A3": 11.4}, "nearest_atom_to_that_site_now_A": 2.38, "Ag_to_that_A": 2.38, "over_the_lowest_form_eV": {"r²SCAN": 0.0}}, {"form": "B", "Ag": {"neighbours_A": {"Cu": [2.58, 2.59, 2.59, 2.59, 2.59, 2.59, 2.6, 2.6, 2.6, 2.6, 2.6, 2.6]}, "next_atom_beyond_those_A": 3.56, "Voronoi_volume_A3": 12.3, "from_the_nearest_Cu_site_A": 0.02, "Bader_charge_e": -0.17}, "emptiest_Cu_site_before_it_was_emptied": {"neighbours_A": {"Cu": [2.53, 2.53, 2.53, 2.53, 2.53, 2.53, 2.53, 2.53, 2.53, 2.53, 2.53, 2.53]}, "next_atom_beyond_those_A": 3.58, "Voronoi_volume_A3": 11.4}, "nearest_atom_to_that_site_now_A": 2.45, "Ag_to_that_A": 4.36, "over_the_lowest_form_eV": {"r²SCAN": 0.15}}], "lowest_form_over_the_lowest_state_of_Ag_here_eV": {"r²SCAN": 1.0, "PBEsol": 1.11, "RPBE": 0.88}, "main_hops": [{"hop": 1, "between_forms": ["A", "A"], "atoms_that_move_A": [["Ag", 2.24]], "Ag_at_the_top": {"neighbours_A": {"Cu": [2.44, 2.44, 2.44, 2.44, 2.77, 2.77, 2.77, 2.77]}, "next_atom_beyond_those_A": 3.3, "Voronoi_volume_A3": 15.3, "Bader_charge_e": -0.05}, "top_over_its_two_ends_eV": {"r²SCAN": [0.63, 0.63]}, "top_over_the_lowest_form_eV": {"r²SCAN": 0.63}}, {"hop": 2, "between_forms": ["A", "B"], "atoms_that_move_A": [["Cu", 2.43]], "Cu_at_the_top": {"neighbours_A": {"Cu": [2.34, 2.34, 2.34, 2.34]}, "next_atom_beyond_those_A": 2.72, "Voronoi_volume_A3": 14.4, "Bader_charge_e": 0.08}, "top_over_its_two_ends_eV": {"r²SCAN": [0.8, 0.65]}, "top_over_the_lowest_form_eV": {"r²SCAN": 0.8}}], "lowest_route_in_any_direction": {"hops_in_a_repeat": 7, "repeat_A": 2.53, "highest_hop": 2, "migration_barrier_eV": {"r²SCAN": 0.8, "PBEsol": 0.81, "RPBE": 0.69}}}, {"defect": "Ag as an interstitial, or on a site beside an interstitial Cu atom", "not_calculated": "The learned potential put this defect's forms, and any routes that it found, over 1 eV above another's."}], "at_the_interface": [{"defect": "Ag on a site", "searched": {"PET-MAD": {"starts": 25, "forms": 9}, "r²SCAN": {"forms": 5}}, "forms": [{"form": "A", "Ag": {"height_A": -1.01, "neighbours_A": {"O": [2.33, 3.05], "Cu": [2.57, 2.6, 2.6, 2.61, 2.61, 2.62, 2.69, 2.72, 2.77, 2.89]}, "next_atom_beyond_those_A": 3.11, "Voronoi_volume_A3": 13.7, "from_the_nearest_Cu_site_A": 0.17, "Bader_charge_e": 0.1}, "over_the_lowest_form_eV": {"r²SCAN": 0.0}}, {"form": "B", "Ag": {"height_A": -1.17, "neighbours_A": {"Cu": [2.54, 2.55, 2.58, 2.58, 2.59, 2.6, 2.61, 2.62, 2.63, 2.66]}, "next_atom_beyond_those_A": 3.04, "Voronoi_volume_A3": 14.5, "from_the_nearest_Cu_site_A": 0.2, "Bader_charge_e": -0.09}, "over_the_lowest_form_eV": {"r²SCAN": 0.04}}, {"form": "C", "Ag": {"height_A": -1.02, "neighbours_A": {"O": [2.31], "Cu": [2.57, 2.58, 2.59, 2.6, 2.61, 2.62, 2.68, 2.71, 2.73, 2.91]}, "next_atom_beyond_those_A": 3.11, "Voronoi_volume_A3": 13.6, "from_the_nearest_Cu_site_A": 0.17, "Bader_charge_e": 0.09}, "over_the_lowest_form_eV": {"r²SCAN": 0.08}}], "lowest_form_over_the_lowest_state_of_Ag_here_eV": {"r²SCAN": 0.05, "PBEsol": 0.17, "RPBE": 0.0}}, {"defect": "Ag in place of Cu, with one Cu vacancy", "searched": {"PET-MAD": {"starts": 256, "forms": 232, "paths": 414}, "r²SCAN": {"forms": 18, "paths": 13, "further_tops_looked_at": 6}}, "forms": [{"form": "A", "Ag": {"height_A": -0.74, "neighbours_A": {"O": [2.4, 2.58], "Cu": [2.57, 2.59, 2.6, 2.65, 2.66, 2.68, 2.81, 2.82, 2.85]}, "next_atom_beyond_those_A": 3.18, "Voronoi_volume_A3": 14.8, "from_the_nearest_Cu_site_A": 0.63, "Bader_charge_e": 0.2}, "emptiest_Cu_site_before_it_was_emptied": {"height_A": 0.73, "neighbours_A": {"O": [1.81, 1.82]}, "next_atom_beyond_those_A": 2.44, "Voronoi_volume_A3": 13.3}, "nearest_atom_to_that_site_now_A": 1.45, "Ag_to_that_A": 2.02, "over_the_lowest_form_eV": {"r²SCAN": 0.0}}, {"form": "B", "Ag": {"height_A": -0.77, "neighbours_A": {"O": [2.44, 2.5], "Cu": [2.57, 2.6, 2.6, 2.64, 2.66, 2.67, 2.79, 2.8, 2.85]}, "next_atom_beyond_those_A": 3.22, "Voronoi_volume_A3": 14.8, "from_the_nearest_Cu_site_A": 0.6, "Bader_charge_e": 0.21}, "emptiest_Cu_site_before_it_was_emptied": {"height_A": 0.73, "neighbours_A": {"O": [1.81, 1.82]}, "next_atom_beyond_those_A": 2.44, "Voronoi_volume_A3": 13.3}, "nearest_atom_to_that_site_now_A": 1.44, "Ag_to_that_A": 1.98, "over_the_lowest_form_eV": {"r²SCAN": 0.04}}, {"form": "C", "Ag": {"height_A": -0.79, "neighbours_A": {"O": [2.43, 2.55], "Cu": [2.57, 2.6, 2.6, 2.64, 2.65, 2.67, 2.79, 2.79, 2.84]}, "next_atom_beyond_those_A": 3.21, "Voronoi_volume_A3": 14.7, "from_the_nearest_Cu_site_A": 0.57, "Bader_charge_e": 0.2}, "emptiest_Cu_site_before_it_was_emptied": {"height_A": 0.73, "neighbours_A": {"O": [1.81, 1.82]}, "next_atom_beyond_those_A": 2.44, "Voronoi_volume_A3": 13.3}, "nearest_atom_to_that_site_now_A": 1.41, "Ag_to_that_A": 2.0, "over_the_lowest_form_eV": {"r²SCAN": 0.07}}, {"form": "D", "Ag": {"height_A": -1.03, "neighbours_A": {"O": [2.34, 3.01], "Cu": [2.58, 2.59, 2.6, 2.6, 2.61, 2.62, 2.68, 2.71, 2.74, 2.88]}, "next_atom_beyond_those_A": 3.17, "Voronoi_volume_A3": 13.6, "from_the_nearest_Cu_site_A": 0.12, "Bader_charge_e": 0.1}, "emptiest_Cu_site_before_it_was_emptied": {"height_A": -1.36, "neighbours_A": {"Cu": [2.43, 2.43, 2.44, 2.46, 2.48, 2.53, 2.53, 2.55, 2.55, 2.58]}, "next_atom_beyond_those_A": 3.12, "Voronoi_volume_A3": 12.8}, "nearest_atom_to_that_site_now_A": 2.22, "Ag_to_that_A": 4.35, "over_the_lowest_form_eV": {"r²SCAN": 0.6}}, {"form": "E", "Ag": {"height_A": -0.94, "neighbours_A": {"O": [2.31, 2.76], "Cu": [2.55, 2.56, 2.63, 2.71, 2.73, 2.77, 2.82, 2.85, 2.9]}, "next_atom_beyond_those_A": 3.2, "Voronoi_volume_A3": 14.9, "from_the_nearest_Cu_site_A": 0.42, "Bader_charge_e": 0.2}, "emptiest_Cu_site_before_it_was_emptied": {"height_A": -1.14, "neighbours_A": {"O": [2.03]}, "next_atom_beyond_those_A": 2.52, "Voronoi_volume_A3": 11.7}, "nearest_atom_to_that_site_now_A": 1.88, "Ag_to_that_A": 2.15, "over_the_lowest_form_eV": {"r²SCAN": 0.8}}, {"form": "F", "Ag": {"height_A": -0.93, "neighbours_A": {"O": [2.32, 2.72], "Cu": [2.54, 2.56, 2.66, 2.69, 2.74, 2.77, 2.79, 2.87, 2.87]}, "next_atom_beyond_those_A": 3.21, "Voronoi_volume_A3": 14.9, "from_the_nearest_Cu_site_A": 0.43, "Bader_charge_e": 0.2}, "emptiest_Cu_site_before_it_was_emptied": {"height_A": -1.12, "neighbours_A": {"O": [2.05]}, "next_atom_beyond_those_A": 2.52, "Voronoi_volume_A3": 11.9}, "nearest_atom_to_that_site_now_A": 1.88, "Ag_to_that_A": 2.16, "over_the_lowest_form_eV": {"r²SCAN": 0.85}}], "lowest_form_over_the_lowest_state_of_Ag_here_eV": {"r²SCAN": 0.0, "PBEsol": 0.0, "RPBE": 0.12}, "main_hops": [{"hop": 1, "between_forms": ["F", "E"], "atoms_that_move_A": [["Ag", 1.77]], "Ag_at_the_top": {"height_A": -0.87, "neighbours_A": {"O": [2.3, 2.38], "Cu": [2.45, 2.49, 2.58]}, "next_atom_beyond_those_A": 3.03, "Voronoi_volume_A3": 16.4, "Bader_charge_e": 0.31}, "top_over_its_two_ends_eV": {"r²SCAN": [0.28, 0.34]}, "top_over_the_lowest_form_eV": {"r²SCAN": 1.13}}, {"hop": 2, "between_forms": ["one that isn't listed", "one that isn't listed"], "atoms_that_move_A": [["Cu", 2.43]], "Cu_at_the_top": {"height_A": -0.65, "neighbours_A": {"O": [2.01, 2.15], "Cu": [2.4, 2.41, 2.58]}, "next_atom_beyond_those_A": 2.92, "Voronoi_volume_A3": 14.7, "Bader_charge_e": 0.48}, "top_over_the_lowest_form_eV": {"r²SCAN": 1.23}}, {"hop": 3, "between_forms": ["F", "one that isn't listed"], "atoms_that_move_A": [["Cu", 2.42]], "Cu_at_the_top": {"height_A": -1.29, "neighbours_A": {"O": [2.06], "Cu": [2.33, 2.35, 2.41, 2.45, 2.51, 2.67]}, "next_atom_beyond_those_A": 3.06, "Voronoi_volume_A3": 13.8, "Bader_charge_e": 0.24}, "top_over_the_lowest_form_eV": {"r²SCAN": 1.24}}, {"hop": 4, "between_forms": ["one that isn't listed", "one that isn't listed"], "atoms_that_move_A": [["Cu", 2.6]], "Cu_at_the_top": {"height_A": -1.28, "neighbours_A": {"Cu": [2.26, 2.34, 2.54, 2.55], "Ag": [2.45]}, "next_atom_beyond_those_A": 2.98, "Voronoi_volume_A3": 16.2, "Bader_charge_e": 0.07}, "top_over_the_lowest_form_eV": {"r²SCAN": 1.26}}, {"hop": 5, "between_forms": ["D", "E"], "atoms_that_move_A": [["Cu", 2.54]], "Cu_at_the_top": {"height_A": -1.26, "neighbours_A": {"O": [2.05], "Cu": [2.31, 2.34, 2.38, 2.41, 2.57, 2.78]}, "next_atom_beyond_those_A": 3.12, "Voronoi_volume_A3": 13.9, "Bader_charge_e": 0.24}, "top_over_its_two_ends_eV": {"r²SCAN": [0.69, 0.49]}, "top_over_the_lowest_form_eV": {"r²SCAN": 1.29}}], "lowest_route_along_[-101]": {"hops_in_a_repeat": 17, "repeat_A": {"[-101]": 2.53, "[1-21]": 4.38}, "highest_hop": 5, "migration_barrier_eV": {"r²SCAN": 1.29, "PBEsol": 1.49, "RPBE": 0.92}}, "lowest_route_along_[1-21]": {"hops_in_a_repeat": 17, "repeat_A": {"[-101]": 2.53, "[1-21]": 4.38}, "highest_hop": 5, "migration_barrier_eV": {"r²SCAN": 1.29, "PBEsol": 1.49, "RPBE": 0.92}}}, {"defect": "Ag as an interstitial, or on a site beside an interstitial Cu atom", "searched": {"PET-MAD": {"starts": 205, "forms": 85, "paths": 535}, "r²SCAN": {"forms": 11, "paths": 2, "further_tops_looked_at": 7}}, "forms": [{"form": "A", "Ag": {"height_A": -0.95, "neighbours_A": {"O": [2.39, 3.04, 3.05], "Cu": [2.58, 2.61, 2.62, 2.62, 2.62, 2.64, 2.72, 2.76, 2.78, 2.9]}, "next_atom_beyond_those_A": 3.31, "Voronoi_volume_A3": 14.1, "from_the_nearest_Cu_site_A": 0.25, "Bader_charge_e": 0.11}, "Cu_atom_farthest_off_a_site": {"height_A": 0.53, "neighbours_A": {"O": [1.98, 2.42, 2.46], "Cu": [2.37, 2.37, 2.52, 2.54]}, "next_atom_beyond_those_A": 2.84, "Voronoi_volume_A3": 12.4, "from_the_nearest_Cu_site_A": 2.15}, "Ag_to_that_A": 4.5, "host_atoms_well_off_their_sites": 1, "over_the_lowest_form_eV": {"r²SCAN": 0.0}}, {"form": "B", "Ag": {"height_A": -0.95, "neighbours_A": {"O": [2.41, 3.06, 3.07], "Cu": [2.59, 2.59, 2.61, 2.61, 2.62, 2.63, 2.7, 2.76, 2.83, 2.83]}, "next_atom_beyond_those_A": 3.31, "Voronoi_volume_A3": 14.1, "from_the_nearest_Cu_site_A": 0.28, "Bader_charge_e": 0.1}, "Cu_atom_farthest_off_a_site": {"height_A": 0.54, "neighbours_A": {"O": [1.98, 2.44, 2.45], "Cu": [2.37, 2.38, 2.52, 2.54]}, "next_atom_beyond_those_A": 2.81, "Voronoi_volume_A3": 12.4, "from_the_nearest_Cu_site_A": 2.16}, "Ag_to_that_A": 4.16, "host_atoms_well_off_their_sites": 1, "over_the_lowest_form_eV": {"r²SCAN": 0.03}}, {"form": "C", "Ag": {"height_A": -1.14, "neighbours_A": {"Cu": [2.55, 2.55, 2.58, 2.58, 2.59, 2.6, 2.61, 2.63, 2.63, 2.71], "O": [2.98]}, "next_atom_beyond_those_A": 3.48, "Voronoi_volume_A3": 14.5, "from_the_nearest_Cu_site_A": 0.29, "Bader_charge_e": -0.09}, "Cu_atom_farthest_off_a_site": {"height_A": 0.5, "neighbours_A": {"O": [1.97, 2.31, 2.51], "Cu": [2.35, 2.37, 2.52, 2.56]}, "next_atom_beyond_those_A": 2.83, "Voronoi_volume_A3": 12.4, "from_the_nearest_Cu_site_A": 2.1}, "Ag_to_that_A": 3.91, "host_atoms_well_off_their_sites": 1, "over_the_lowest_form_eV": {"r²SCAN": 0.17}}, {"form": "D", "Ag": {"height_A": 0.71, "neighbours_A": {"O": [2.12, 2.16]}, "next_atom_beyond_those_A": 2.48, "Voronoi_volume_A3": 15.6, "from_the_nearest_Cu_site_A": 0.57, "Bader_charge_e": 0.51}, "Cu_atom_farthest_off_a_site": {"height_A": 0.49, "neighbours_A": {"O": [1.93]}, "next_atom_beyond_those_A": 2.35, "Voronoi_volume_A3": 12.3, "from_the_nearest_Cu_site_A": 2.13}, "Ag_to_that_A": 3.11, "host_atoms_well_off_their_sites": 2, "over_the_lowest_form_eV": {"r²SCAN": 0.65}}], "lowest_form_over_the_lowest_state_of_Ag_here_eV": {"r²SCAN": 0.44, "PBEsol": 0.59, "RPBE": 0.6}, "main_hops": [{"hop": 1, "between_forms": ["one that isn't listed", "C"], "atoms_that_move_A": [["Cu", 2.5], ["Ag", 2.28], ["Cu", 2.03]], "Ag_at_the_top": {"height_A": 0.17, "neighbours_A": {"Cu": [2.46, 2.56, 2.57, 2.64, 2.83, 2.94], "O": [2.51, 2.59, 2.83, 3.08], "Si": [3.01]}, "next_atom_beyond_those_A": 3.16, "Voronoi_volume_A3": 14.8, "Bader_charge_e": 0.24}, "top_over_the_lowest_form_eV": {"r²SCAN": 1.46}}, {"hop": 2, "between_forms": ["C", "D"], "atoms_that_move_A": [["Cu", 2.86], ["Ag", 2.15]], "Ag_at_the_top": {"height_A": 0.69, "neighbours_A": {"O": [2.21, 2.39, 2.46], "Cu": [2.44, 2.53, 2.57, 2.58]}, "next_atom_beyond_those_A": 2.87, "Voronoi_volume_A3": 13.4, "Bader_charge_e": 0.35}, "top_over_its_two_ends_eV": {"r²SCAN": [1.37, 0.88]}, "top_over_the_lowest_form_eV": {"r²SCAN": 1.54}}], "lowest_route_along_[-101]": {"hops_in_a_repeat": 5, "repeat_A": {"[-101]": 2.53, "[1-21]": 4.38}, "highest_hop": 2, "migration_barrier_eV": {"r²SCAN": 1.54, "PBEsol": 1.51, "RPBE": 1.56}}, "lowest_route_along_[1-21]": {"hops_in_a_repeat": 5, "repeat_A": {"[-101]": 2.53, "[1-21]": 4.38}, "highest_hop": 2, "migration_barrier_eV": {"r²SCAN": 1.54, "PBEsol": 1.51, "RPBE": 1.56}}}], "result": {"in the perfect crystal": {"carried_in_r²SCAN_by": "Ag in place of Cu, with one Cu vacancy", "activation_energy_eV": {"r²SCAN": 1.8, "PBEsol": 1.92, "RPBE": 1.56}}, "along [-101]": {"carried_in_r²SCAN_by": "Ag in place of Cu, with one Cu vacancy", "activation_energy_eV": {"r²SCAN": 1.29, "PBEsol": 1.49, "RPBE": 1.04}}, "along [1-21]": {"carried_in_r²SCAN_by": "Ag in place of Cu, with one Cu vacancy", "activation_energy_eV": {"r²SCAN": 1.29, "PBEsol": 1.49, "RPBE": 1.04}}, "segregation_energy_eV_negative_if_bound": {"r²SCAN": -0.36, "PBEsol": -0.42, "RPBE": -0.23}, "easiest_top_over_the_lowest_state_in_the_perfect_crystal_eV": {"r²SCAN": 0.93, "PBEsol": 1.07, "RPBE": 0.81}, "easiest_direction_less_the_perfect_crystal_eV": {"r²SCAN": -0.51, "PBEsol": -0.43, "RPBE": -0.52}, "agreement": "The methods agree on the sign. In r²SCAN, PBEsol and RPBE the activation energy is lower along the interface. They span 0.09 eV, or 17% of the largest.", "with_the_segregation_energy_counted": {"about": "That difference plus the segregation energy is the change in the activation energy of the flux of Ag, while it's dilute and in equilibrium with the perfect crystal. A strongly bound one soon fills its sites, and then gains less.", "easiest_direction_less_the_perfect_crystal_eV": {"r²SCAN": -0.87, "PBEsol": -0.85, "RPBE": -0.75}, "agreement": "The methods agree on the sign. In r²SCAN, PBEsol and RPBE that flux has a lower activation energy along the interface. They span 0.12 eV, or 14% of the largest."}, "log10_rates": {"about": "The common logarithm of (kT/h) exp(−E/kT), per second, with that activation energy as E. The prefactor is assumed, and entropies and correlation are left out, so it may be off by a few powers of ten.", "at_100_C": {"easiest direction": {"r²SCAN": -4.5, "PBEsol": -7.2, "RPBE": -1.2, "spread": 6.0}, "perfect crystal": {"r²SCAN": -11.4, "PBEsol": -13.0, "RPBE": -8.2, "spread": 4.8}}, "at_400_C": {"easiest direction": {"r²SCAN": 3.5, "PBEsol": 2.0, "RPBE": 5.4, "spread": 3.4}, "perfect crystal": {"r²SCAN": -0.3, "PBEsol": -1.2, "RPBE": 1.5, "spread": 2.7}}}}, "structures": {"of": "Ag in place of Cu, with one Cu vacancy, at the interface, relaxed in r²SCAN", "cell_A": [[7.585, 4.3792, 0.0], [-7.585, 4.3792, 0.0], [0.9284, 1.6236, 25.1475]], "interface_at_z_A": 12.57, "symbols": "Si Si Si O O O O O O Cu Cu Cu Cu Cu Cu Cu Cu Cu Cu Cu Cu O O O O O O Si Si Si O O O O O O Si Si Si O O O O O O Si Si Si O O O O O O Si Si Si O O O O O O Cu Cu Cu Cu Cu Cu Cu Cu Cu Cu Cu Cu Cu Cu Cu Cu Cu Cu Cu Cu Cu Cu Cu Cu Cu Cu Cu Cu Cu Cu Cu Cu Cu Cu Cu Cu Cu Cu Cu Cu Cu Cu Cu Cu Cu Cu Cu Cu Cu Cu Cu Cu Cu Cu Cu Cu Cu Cu Cu Cu Cu Cu Cu Cu Cu Cu Cu Cu Cu Cu Cu Cu Cu Ag", "lowest_form_A": [[4.91, 5.27, 21.64], [2.38, 0.89, 21.64], [7.44, 0.89, 21.64], [4.43, 3.96, 22.44], [1.9, 8.34, 22.44], [6.96, -0.42, 22.44], [2.57, 2.06, 22.78], [7.63, 2.06, 22.78], [5.1, 6.44, 22.78], [5.28, -0.58, 23.81], [3.96, 1.52, 24.16], [1.36, 1.56, 24.25], [7.8, -0.66, 24.17], [6.41, 1.56, 24.25], [2.75, 3.8, 23.81], [1.43, 5.9, 24.16], [7.81, 3.8, 23.81], [5.28, 3.72, 24.17], [3.88, 5.94, 24.25], [2.75, 8.1, 24.17], [6.49, 5.9, 24.16], [2.6, 4.16, 13.43], [7.22, 4.13, 13.06], [5.15, -0.17, 13.4], [4.77, 2.41, 13.26], [2.0, 6.74, 13.51], [7.06, -2.09, 13.47], [4.97, 1.2, 14.28], [2.37, 5.43, 14.41], [7.31, 5.25, 14.23], [3.74, 5.81, 15.2], [1.18, 1.07, 14.98], [6.3, 1.46, 15.16], [3.74, 0.86, 15.32], [1.21, 5.03, 15.45], [6.23, 4.96, 15.39], [4.89, 5.28, 16.21], [2.34, 0.93, 16.11], [7.4, 0.98, 16.22], [4.39, 3.92, 16.92], [2.03, 8.33, 16.94], [6.95, -0.39, 16.95], [2.42, 2.18, 17.14], [7.66, 2.17, 17.27], [5.15, 6.45, 17.29], [3.42, 3.16, 17.97], [1.04, 7.6, 18.01], [6.05, -1.19, 18.03], [2.53, 4.26, 18.75], [7.68, 4.31, 18.73], [5.07, -0.16, 18.78], [4.36, 2.35, 19.0], [1.97, 6.83, 19.08], [7.03, -1.91, 19.09], [4.91, 1.06, 19.82], [2.4, 5.46, 19.82], [7.47, 5.48, 19.83], [3.82, 5.72, 20.54], [1.29, 1.38, 20.56], [6.33, 1.37, 20.54], [3.81, 0.64, 20.93], [1.28, 5.04, 20.91], [6.34, 5.04, 20.9], [5.55, -2.97, 1.02], [4.28, -0.81, 1.0], [1.77, -0.8, 1.08], [0.52, 1.42, 1.03], [6.82, -0.8, 1.08], [3.02, 1.41, 1.02], [1.75, 3.57, 1.0], [0.49, 5.78, 1.02], [5.58, 1.42, 1.03], [4.3, 3.58, 1.09], [3.05, 5.8, 1.03], [6.81, 3.57, 1.0], [6.83, 5.05, 3.1], [5.56, -1.51, 3.11], [3.05, 7.24, 3.12], [1.78, 0.68, 3.1], [0.52, 2.87, 3.12], [4.3, 0.68, 3.1], [3.03, 2.86, 3.11], [1.78, 5.05, 3.1], [6.83, 0.68, 3.11], [5.58, 2.87, 3.14], [4.31, 5.06, 3.11], [0.5, 7.24, 3.12], [0.52, 8.71, 5.18], [6.83, -2.23, 5.18], [4.32, 6.52, 5.19], [3.05, -0.05, 5.18], [1.78, 2.14, 5.18], [5.58, -0.04, 5.18], [4.31, 2.14, 5.18], [3.06, 4.32, 5.18], [0.52, 4.34, 5.18], [6.85, 2.14, 5.21], [5.58, 4.33, 5.2], [1.79, 6.51, 5.18], [1.79, 7.97, 7.24], [0.51, 1.41, 7.23], [5.58, 5.8, 7.29], [4.32, -0.77, 7.25], [3.05, 1.41, 7.25], [6.84, -0.75, 7.24], [5.59, 1.43, 7.27], [4.34, 3.6, 7.27], [1.8, 3.6, 7.25], [0.54, 5.79, 7.29], [6.86, 3.61, 7.31], [3.08, 5.78, 7.25], [3.06, 7.24, 9.27], [1.76, 0.67, 9.27], [6.85, 5.08, 9.39], [5.61, -1.47, 9.34], [4.35, 0.72, 9.31], [0.52, 2.88, 9.26], [6.83, 0.72, 9.38], [5.62, 2.89, 9.41], [3.09, 2.88, 9.32], [1.84, 5.07, 9.34], [0.54, 7.24, 9.41], [4.35, 5.02, 9.39], [4.34, 6.51, 11.28], [3.06, -0.02, 11.22], [0.62, 8.78, 11.4], [6.87, -2.18, 11.46], [5.54, -0.09, 11.45], [1.8, 2.14, 11.24], [0.57, 4.31, 11.24], [4.27, 2.17, 11.43], [3.08, 4.34, 11.48], [1.88, 6.54, 11.46], [5.62, 4.4, 11.54], [3.58, 7.67, 13.36], [1.05, 3.2, 13.37], [6.89, 2.1, 11.83]], "top_of_the_easiest_route_A": [[4.91, 5.27, 21.64], [2.38, 0.89, 21.64], [7.44, 0.89, 21.64], [4.43, 3.96, 22.44], [1.9, 8.34, 22.44], [6.96, -0.42, 22.44], [2.57, 2.06, 22.78], [7.63, 2.06, 22.78], [5.1, 6.44, 22.78], [5.28, -0.58, 23.81], [3.96, 1.52, 24.16], [1.36, 1.56, 24.25], [7.8, -0.66, 24.17], [6.41, 1.56, 24.25], [2.75, 3.8, 23.81], [1.43, 5.9, 24.16], [7.81, 3.8, 23.81], [5.28, 3.72, 24.17], [3.88, 5.94, 24.25], [2.75, 8.1, 24.17], [6.49, 5.9, 24.16], [2.61, 4.14, 13.43], [7.66, 4.39, 13.36], [4.89, -0.15, 13.18], [4.64, 2.38, 13.47], [1.86, 6.65, 13.6], [6.99, -1.84, 13.85], [4.93, 1.02, 14.3], [2.39, 5.38, 14.45], [7.45, 5.52, 14.51], [3.8, 5.75, 15.18], [1.28, 1.38, 15.26], [6.37, 1.2, 15.04], [3.81, 0.69, 15.44], [1.3, 4.95, 15.57], [6.32, 4.97, 15.54], [4.91, 5.29, 16.27], [2.44, 0.9, 16.27], [7.44, 0.89, 16.22], [4.43, 3.93, 16.97], [1.99, 8.27, 16.95], [6.97, -0.43, 17.01], [2.62, 2.05, 17.38], [7.58, 2.16, 17.21], [5.08, 6.49, 17.33], [3.52, 3.19, 18.08], [0.97, 7.57, 18.0], [6.02, -1.18, 18.07], [2.54, 4.27, 18.77], [7.63, 4.31, 18.71], [5.05, -0.08, 18.76], [4.49, 2.49, 19.16], [1.86, 6.79, 19.09], [6.96, -1.92, 19.14], [4.93, 1.1, 19.86], [2.39, 5.47, 19.85], [7.45, 5.46, 19.84], [3.82, 5.76, 20.54], [1.29, 1.35, 20.54], [6.37, 1.36, 20.53], [3.82, 0.65, 20.94], [1.3, 5.02, 20.95], [6.34, 5.0, 20.91], [5.54, -2.95, 1.01], [4.27, -0.79, 1.0], [1.76, -0.78, 1.08], [0.51, 1.45, 1.02], [6.81, -0.78, 1.08], [3.01, 1.43, 1.01], [1.74, 3.59, 1.0], [0.48, 5.81, 1.01], [5.57, 1.45, 1.02], [4.29, 3.6, 1.07], [3.04, 5.83, 1.02], [6.8, 3.59, 1.0], [6.81, 5.1, 3.08], [5.54, -1.47, 3.09], [3.03, 7.29, 3.11], [1.76, 0.73, 3.09], [0.49, 2.91, 3.11], [4.28, 0.72, 3.08], [3.0, 2.91, 3.09], [1.75, 5.1, 3.08], [6.81, 0.73, 3.09], [5.55, 2.91, 3.1], [4.28, 5.1, 3.09], [0.48, 7.29, 3.09], [0.49, 8.78, 5.16], [6.81, -2.18, 5.16], [4.28, 6.58, 5.17], [3.01, 0.02, 5.16], [1.75, 2.22, 5.16], [5.54, 0.01, 5.15], [4.27, 2.21, 5.14], [3.01, 4.4, 5.15], [0.48, 4.4, 5.17], [6.81, 2.21, 5.15], [5.54, 4.4, 5.15], [1.75, 6.59, 5.16], [1.75, 8.07, 7.24], [0.49, 1.5, 7.22], [5.55, 5.88, 7.23], [4.27, -0.69, 7.23], [2.99, 1.52, 7.21], [6.79, -0.7, 7.22], [5.54, 1.5, 7.17], [4.27, 3.69, 7.2], [1.75, 3.71, 7.24], [0.49, 5.89, 7.24], [6.82, 3.7, 7.22], [3.0, 5.9, 7.23], [3.0, 7.41, 9.35], [1.76, 0.76, 9.34], [6.83, 5.19, 9.3], [5.48, -1.37, 9.33], [4.28, 0.86, 9.2], [0.47, 2.97, 9.27], [6.78, 0.77, 9.24], [5.54, 2.96, 9.22], [3.02, 2.98, 9.33], [1.78, 5.21, 9.33], [0.5, 7.37, 9.34], [4.26, 5.14, 9.23], [4.11, 6.36, 11.25], [0.44, 8.81, 11.41], [4.04, -0.06, 11.31], [1.73, 2.18, 11.26], [0.47, 4.5, 11.22], [6.77, 2.2, 11.2], [4.29, 2.31, 11.43], [2.91, 4.33, 11.46], [1.69, 6.64, 11.52], [5.5, 4.39, 11.19], [6.17, 3.35, 13.3], [3.39, 7.6, 13.35], [0.98, 3.33, 13.36], [6.62, -1.98, 11.57]]}, "run_times": ["search for forms and paths on the learned potential PET-MAD, 18 runs (107 to 139 atoms): 2 to 5,897 s each on 8 vCPUs (AMD EPYC, Intel Xeon).", "search for forms and paths on the learned potential PET-MAD, 2 runs (137 to 139 atoms): 4,355 to 6,256 s each on 16 vCPUs (AMD EPYC).", "force constants on the learned potential PET-MAD, from which DFT's optimiser starts, 46 runs (137 to 139 atoms): 36 to 81 s each on 8 vCPUs (AMD EPYC, Intel Xeon).", "r²SCAN relaxations of forms, paths and saddles in the DFT code, 22 runs (107 to 139 atoms): 171 to 2,310 s each on 8 vCPUs (AMD EPYC, AMD EPYC 9755, Intel Xeon, Intel Xeon 6975P-C).", "r²SCAN single point, with a search for lower electronic states, in the DFT code, 14 runs (107 to 139 atoms): 441 to 1,266 s each on 16 vCPUs (AMD EPYC, AMD EPYC 9755, Intel Xeon 6975P-C).", "PBEsol stresses of the perfect crystal, for its lattice, in the DFT code (1 atoms): 4 s on 16 vCPUs (AMD EPYC).", "PBEsol single point, with a search for lower electronic states, in the DFT code, 5 runs (107 to 138 atoms): 281 to 628 s each on 16 vCPUs (AMD EPYC, Intel Xeon 6975P-C).", "RPBE stresses of the perfect crystal, for its lattice, in the DFT code (1 atoms): 5 s on 16 vCPUs (AMD EPYC).", "RPBE single point, with a search for lower electronic states, in the DFT code, 5 runs (107 to 138 atoms): 298 to 743 s each on 16 vCPUs (AMD EPYC, AMD EPYC 9755, Intel Xeon, Intel Xeon 6975P-C).", "r²SCAN relaxations of forms, paths and saddles in the DFT code, 36 runs (137 to 139 atoms): 13 to 61 s each on one H100.", "r²SCAN single point, with a search for lower electronic states, in the DFT code, 12 runs (108 to 137 atoms): 37 to 62 s each on one H100.", "PBEsol single point, with a search for lower electronic states, in the DFT code, 8 runs (108 to 139 atoms): 24 to 40 s each on one H100.", "RPBE single point, with a search for lower electronic states, in the DFT code, 8 runs (108 to 139 atoms): 25 to 38 s each on one H100.", "r²SCAN single point, with a search for lower electronic states, in the DFT code (138 atoms): 46 s on one H200.", "PBEsol single point, with a search for lower electronic states, in the DFT code (138 atoms): 27 s on one H200.", "RPBE single point, with a search for lower electronic states, in the DFT code (138 atoms): 26 s on one H200."]}